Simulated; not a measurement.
{"reaction": "TiI4 + Si2Cl6 → Ti(SiCl3)I3 + SiCl3I", "what": "Silylation in the gas: I on Ti changes places with SiCl3 on the Si of Si2Cl6.", "about": "One reaction of two uncharged molecules in the gas. The first is a precursor for atomic layer or chemical vapour deposition, a fragment of one or the product of its earlier exchanges, and the other a co-reactant, etchant, by-product or radical that it may meet. Such reactions run where doses overlap, and are only analogues of those on a surface. The reaction was listed by rule, so the same pair may react faster in another way, and its molecules may never have been made. Each is taken as a monomer, though some, such as BH3 and many of Al's, dimerise. Formulas show which atoms are joined, and no multiple bonds.", "method": {"program": "PySCF 2.15.1, in Gaussian basis sets with density fitting. Elements beyond Kr have scalar-relativistic core potentials, and lighter ones no relativity.", "search": "The learned potential OrbMol-v2 searched each molecule's shapes, conformers and spins. It sought the path from random guesses with the bonds half made, and by drawing the free molecules together, and followed each saddle down on both sides. Isomers of one complex are taken to interconvert freely.", "structures": "The lowest few forms of each molecule and the lowest path's saddles were relaxed in ωB97X-D3(BJ), in def2-TZVP with def2-SVP on C and H. So were that path's intermediates, and the reactants' complex and the deepest one where the potential binds them by over 34 kJ/mol, in one whole spin. That functional also gave the harmonic vibrations (by finite differences), the dipoles, the Mayer bond orders and the Hirshfeld charges, whose free atoms are spherical, spin-restricted Hartree–Fock ones.", "energies": "Single points on those structures in def2-TZVPD, with no counterpoise correction. ωB97M-V is the main method, and each molecule has the spin that is lowest in it. Open shells are unrestricted, and so is a singlet saddle, pair's complex or molecule with a partly filled d shell, where ωB97X-D3(BJ) finds that lower. Those states were tested for stability only in that functional, from which the others start. The d⁰ molecules of Cr, Ru and Os were tested too, unless a doubt says otherwise, but are taken as open shells only where all four functionals prefer that by 8 kJ/mol or more, since exact exchange favours it. Other singlet molecules are restricted and untested. r²SCAN has no exact exchange, and usually puts barriers too low. Spin–orbit coupling is left out, but for the levels of free O, OH and halogen atoms, which are from separate first-order PBE0 runs in our DFT code.", "CCSD(T)": "On restricted Hartree–Fock orbitals with a frozen core, in def2-TZVPP, plus MP2's change on going to def2-QZVPP. It isn't extrapolated to a complete basis. Transition metals' outer s and p shells, and the d shells of Ga to Br and In to I, are correlated in these valence bases with no counterpoise correction, which overbinds their saddles and complexes (by up to 26 kJ/mol, or 39%, in a few tests in MP2).", "thermal_terms": "Ideal gases at 1 bar, of rigid rotors with unscaled harmonic vibrations, each in one conformer. The entropy of modes under about 100 cm⁻¹ is damped by Grimme's formula. All the methods share these terms.", "rates": "Transition-state theory from the free reactants over each saddle, with Eckart's tunnelling. That is in series with their meeting, as hard spheres 5 Å across, and with the products' parting, by detailed balance with such a meeting (or for a single product, with its falling apart at kT/h). They're forward rates, in the limit of high pressure, with any complex in a steady state. An error of 10 kJ/mol changes one eightfold at 300 °C. The shared entropies' error can be tenfold too, and isn't in the spread."}, "known_errors": ["Against measurements on small molecules, ωB97M-V missed three of our five marks. Its reaction enthalpies are off by 7 kJ/mol on average (8%) in 27 cases with no transition metal, which passed, and by 20 (24%) in 14 with one, which missed. Its 16 rates of abstraction are off threefold on average, which passed. Its 12 other rates are off twentyfold, and their changes between like cases by 106%, which missed. The worst are its only two of transition metals: Ti(NMe2)4 with NH3 is ten million times too slow, for no known reason, and Fe(CO)4 with H2, which changes spin, 20,000 times too fast. Its 20 activation energies are off by 7 kJ/mol (42%), which missed. In that order CCSD(T), which lacks that Ti case, is off by 6%, 16%, elevenfold, eightfold and 21%. Four more cases have no calculated rate. Nearly all the rates are of silanes and germanes, and none is of Mo, W, Ru, Rh or Ir, nor of an exchange between centres, a silylation, an addition to an oxo or a transfer of O.", "In 47 random cases with a rate, most of them small, a separate search from other random starts gave one over ten times higher in 1 (2%), by 300,000 times, and over ten times lower in 2.", "DFT refines only the potential's lowest saddle for a stage, unless that fails. "], "molecules": {"TiI4": {"spin": "singlet", "reacting_bonds": ["Ti–I 2.49 Å, order 1.33"], "dipole_D": 0.0, "symmetry_number": 12}, "Si2Cl6": {"spin": "singlet", "reacting_bonds": ["Si–Si 2.31 Å, order 0.90"], "charges_e": ["Si +0.24"], "dipole_D": 0.0, "symmetry_number": 6}, "Ti(SiCl3)I3": {"spin": "singlet", "reacting_bonds": ["Ti–Si 2.49 Å, order 0.90"], "dipole_D": 2.3, "symmetry_number": 3}, "SiCl3I": {"spin": "singlet", "reacting_bonds": ["Si–I 2.39 Å, order 1.24"], "charges_e": ["Si +0.29"], "dipole_D": 0.48, "symmetry_number": 3}}, "reaction_enthalpy_at_298_K_kJ_mol": {"ωB97M-V": 59.2, "PBE0-D3(BJ)": 77.3, "r²SCAN-D4": 92.3, "CCSD(T)": 81.1, "range": "33.1 kJ/mol, 43% of their mean size", "signs": "agree"}, "of_which_zero_point_kJ_mol": -0.7, "reaction_entropy_at_298_K_J_mol_K": 14.0, "ωB97M-V_reaction_free_energy_at_1_bar_kJ_mol": {"100 °C": 53.9, "200 °C": 52.3, "300 °C": 50.6, "400 °C": 48.9}, "paths": [{"whole_spin": "singlet", "tries": 192, "path": "The lowest found. A lower one may exist.", "stages": [{"saddle_between": "the reactants' complex and the products' complex, by descents in DFT", "imaginary_mode_cm-1": "104i", "enthalpy_over_the_free_reactants_at_298_K_kJ_mol": {"ωB97M-V": 219.4, "PBE0-D3(BJ)": 200.5, "r²SCAN-D4": 236.6, "range": "36.1 kJ/mol, 16% of their mean size", "signs": "agree"}, "of_which_zero_point_kJ_mol": 0.8, "entropy_at_298_K_J_mol_K": -195.1, "parting": ["Ti–I 2.75 Å, order 0.69", "Si–Si 2.73 Å, order 0.46"], "forming": ["Ti–Si 2.81 Å, order 0.39", "Si–I 2.60 Å, order 0.76"], "other_bonds_between_the_two": ["Ti–Cl 2.58 Å, order 0.43", "Ti–Si 3.11 Å, order 0.18"], "charge_on_the_first_reactants_atoms_e": 0.05, "structure_Å": "Ti 0.00 0.00 0.00; I -1.12 1.69 -1.51; I 0.37 -2.52 1.04; I 1.14 1.26 1.86; I 2.00 -0.34 -1.48; Cl -2.12 0.23 1.45; Si -2.51 -1.26 -0.01; Cl -4.02 -0.64 -1.21; Cl -3.33 -2.63 1.27; Si -0.64 -2.73 -1.34; Cl 1.00 -3.79 -2.00; Cl -1.05 -1.65 -3.03; Cl -2.08 -4.16 -1.23"}]}], "rates": {"°C": [100, 200, 300, 400], "log10_rate_constant_cm3_per_molecule_and_s": {"ωB97M-V": [-47.3, -40.7, -36.3, -33.1], "PBE0-D3(BJ)": [-44.7, -38.6, -34.5, -31.7], "r²SCAN-D4": [-49.7, -42.5, -37.8, -34.5], "range": [5.0, 3.9, 3.3, 2.8]}, "ωB97M-V_log10_chance_per_collision": [-37.6, -30.9, -26.6, -23.5], "ωB97M-V_limited_at_300_°C_by": "a saddle", "ωB97M-V_tunnelling_factor_at_the_highest_saddle": [1.0, 1.0, 1.0, 1.0]}, "notes_on_the_results": {"doubts": ["TiI4 didn't converge in PW6B95-D3(BJ)."]}, "run_times": ["search over shapes, conformers and spins, with the learned potential OrbMol-v2, 4 runs (5 to 8 atoms): 12 to 23 s each on 4 vCPUs (AMD EPYC).", "ωB97X-D3(BJ) relaxations and vibrations, and single points in four functionals, in PySCF, 3 runs (5 to 8 atoms): 157 to 1,523 s each on 8 vCPUs (AMD EPYC, Intel Xeon).", "ωB97X-D3(BJ) relaxations and vibrations, and single points in four functionals, in PySCF (8 atoms): 881 s on 16 vCPUs (AMD EPYC).", "search for a reaction's path, with the learned potential OrbMol-v2, 2 runs (13 atoms): 198 to 455 s each on 16 vCPUs (AMD EPYC).", "ωB97X-D3(BJ) saddle search and vibrations, and single points in four functionals, in PySCF (13 atoms): 16,899 s on 32 vCPUs (AMD EPYC).", "CCSD(T) in a triple-zeta basis, and MP2 in that and a quadruple-zeta one, in PySCF, 2 runs (5 to 8 atoms): 1,452 to 2,501 s each on 16 vCPUs (AMD EPYC).", "CCSD(T) in a triple-zeta basis, and MP2 in that and a quadruple-zeta one, in PySCF (8 atoms): 5,428 s on 32 vCPUs (AMD EPYC).", "CCSD(T) in a triple-zeta basis, and MP2 in that and a quadruple-zeta one, in PySCF (5 atoms): 537 s on 8 vCPUs (AMD EPYC)."]}